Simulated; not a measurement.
{"material": "R-3 BaSnF₆(10-10) on Pca2₁ ZrO₂(100)", "family": "junctions of semiconductors and insulators", "design": {"substrate": "ZrO2 Pca2_1", "film": "BaSnF6", "fit": 1}, "method": "One abrupt interface between two stoichiometric slabs in vacuum, at 0 K, with the film strained to the substrate. Indices are on the axes of each space group's standard setting. Each crystal was relaxed beforehand in r²SCAN+rVV10 in VASP. The learned potential PET-MAD ranked its faces and endings, and with D3 chose the arrangement, and but for magnetic metals and some other magnets set the film's thinning and inner displacements and each slab's far face, which DFT holds as they are. r²SCAN+rVV10 in our DFT code (PAW, 480 eV, dipole correction) relaxed up to 6 Å on each side of the interface, and the same atoms of each slab alone, for up to three pairs of endings. The values are those of the pair with the highest work of separation less the cost of its two cuts, which is the potential's less what the bare slabs gain in DFT. Band edges are those of the unstrained bulk crystals in HSE06, plus any spin–orbit shift from r²SCAN in VASP, lined up by the atoms' potentials in each slab's middle, and followed to the interface along any field there.", "check_against_measurements": {"summary": "The valence offsets were compared with published measurements on 103 pairs, whatever face was measured, and the conduction offsets on 40, many of them derived from measured gaps. They were 0.91 and 0.93 eV off (root mean square). Half of the valence offsets were within 0.38 eV, but 19 missed by over 1 eV, and the worst by 3.9 eV. Sorted afterwards, those with a face that is said to be made neutral by a partly filled plane, or with a warning of a field, did no better than predicting no change, and those with a gap of over 6 eV were about 1.2 eV off. The work and the dipole are unchecked. About a fifth of the library was added after this comparison: most of its magnets, ordered alloys and semimetals, every crystal of over 24 atoms, and those with Pr, Nd or a noble gas.", "properties": {"valence offset": {"bar": "missed, with a mean error in a change of 0.92 eV, against a bar of 0.35 and 1.76 for predicting no change", "least_change_taken_as_resolved": "0.95 eV"}, "conduction offset": {"bar": "missed, with a mean error in a change of 0.70 eV, against a bar of 0.35 and 1.42 for predicting no change", "least_change_taken_as_resolved": "0.95 eV"}}}, "warnings": ["Nothing tests how far the two crystals would react in time, or whether this interface could be grown. Other faces, endings or oxygen contents can give very different values."], "caution": "Some of these results are doubtful; see the notes after them.", "substrate": {"formula": "ZrO2", "space_group": "Pca2_1", "lattice_lengths_A": [5.272, 5.064, 5.085], "face": "(100)", "cells_in_the_ending": 1, "outer_planes_before_relaxing": "O, O at 0.5 Å, Zr at 1.1 Å, Zr at 1.4 Å (the cut goes through a plane of O₂, and leaves it partly filled, with O)", "on_the_relaxed_bare_face": "each element's outermost atom lies at a depth of 0.0 Å for O and 0.9 Å for Zr", "hse06_gap_eV": 5.5, "r2scan_rvv10_gap_without_spin_orbit_coupling_eV": 4.39, "spin_orbit_coupling_included": true, "bare_ionisation_energy_eV": 8.54, "bare_electron_affinity_eV": 3.04}, "film": {"formula": "BaSnF6", "space_group": "R-3", "lattice_lengths_A": [7.32, 7.32, 7.318], "face": "(10-10)", "cells_in_the_ending": 1, "outer_planes_before_relaxing": "F, F at 0.4 Å, F at 1.1 Å, BaSn at 1.5 Å (the cut goes through a plane of F₂, and leaves it partly filled, with F)", "on_the_relaxed_bare_face": "each element's outermost atom lies at a depth of 0.0 Å for F, 1.4 Å for Sn and 1.6 Å for Ba", "note": "The lattice lengths are the unstrained crystal's, and the bare levels the strained film's.", "hse06_gap_eV": 7.75, "r2scan_rvv10_gap_without_spin_orbit_coupling_eV": 6.27, "spin_orbit_coupling_included": true, "bare_ionisation_energy_eV": 11.21, "bare_electron_affinity_eV": 3.46}, "fit": "1 cell of BaSnF₆(10-10) on 2 of ZrO₂(100), with [1-210] along [011], in 51.5 Å² and 156 atoms; the film is strained by −1.7% and −2.1% in the plane and +1.6% along its normal", "values": {"valence_offset_eV": -3.04, "conduction_offset_eV": -0.79, "work_of_separation_J_per_m2": 1.39, "shortest_distance_across_A": 2.01, "interface_dipole_eV": -0.37, "alignment": "staggered (type II), with the lower conduction edge in BaSnF₆ and the higher valence edge in ZrO₂"}, "standard_errors": {}, "definitions": {"valence_offset_eV": "The film's valence edge less the substrate's.", "conduction_offset_eV": "The film's conduction edge less the substrate's.", "work_of_separation_J_per_m2": "The energy to part the interface into two relaxed slabs, with the film still strained.", "shortest_distance_across_A": "The shortest distance between an atom of the substrate and one of the film.", "interface_dipole_eV": "How far joining raises the film's levels against the substrate's, from where a common vacuum level puts them."}, "search": ["the learned potential PET-MAD, with D3's dispersion, relaxed 32 placings, and has a work of separation of 1.40 J/m² for this one", "ZrO₂ ends, before relaxing and in one cell of its face, in O, O at 0.5 Å, Zr at 1.1 Å, Zr at 1.4 Å (the cut goes through a plane of O₂, and leaves it partly filled, with O)", "BaSnF₆ ends, before relaxing and in one cell of its face, in F, F at 0.4 Å, F at 1.1 Å, BaSn at 1.5 Å (the cut goes through a plane of F₂, and leaves it partly filled, with F)"], "other_endings": [], "bonding": "shortest distance across 2.01 Å (Sn–O, the film's atom first); contacts within 1.17 times their covalent radii and 0.7 Å of both atoms' shortest: Sn–O 3.9 per nm² at 2.01–2.06 Å, F–Zr 9.7 per nm² at 2.15–2.22 Å", "structure": {"cell_A": [[5.064, 5.085, 0.0], [-5.064, 5.085, 0.0], [0.0, 0.0, 51.84]], "symbols": "O O Zr Zr O O O O Zr Zr O O O O Zr Zr O O O O Zr Zr O O O O Zr Zr O O O O Zr Zr O O O O Zr Zr O O O O Zr Zr O O O O Zr Zr O O O O Zr Zr O O O O Zr Zr O O O O Zr Zr O O O O Zr Zr O O O O Zr Zr O O F F F Ba Sn F F F F F F Ba Sn F F F F F F Ba Sn F F F F F F Ba Sn F F F F F F Ba Sn F F F F F F Ba Sn F F F F F F Ba Sn F F F F F F Ba Sn F F F F F F Ba Sn F F F", "substrate_atoms": 84, "positions_from_the_learned_potential_A": [[0.03, 8.92, 6.63], [-2.56, 6.23, 6.81], [1.22, 2.55, 7.58], [-1.23, 5.04, 7.73], [2.74, 3.48, 8.43], [0.1, 1.27, 8.69], [0.11, 3.8, 9.23], [-2.3, 5.95, 9.56], [-1.21, 7.63, 10.18], [-3.87, 5.06, 10.46], [2.21, 3.31, 11.06], [-0.18, 6.35, 11.48], [-0.18, 8.89, 11.8], [-2.89, 5.79, 12.27], [1.18, 2.55, 12.81], [-1.18, 5.09, 13.13], [2.89, 3.25, 13.67], [0.19, 1.27, 14.19], [0.19, 3.81, 14.38], [-2.17, 5.79, 14.9], [-1.18, 7.64, 15.44], [-3.88, 5.09, 15.77], [2.17, 3.25, 16.3], [-0.19, 6.36, 16.83], [-0.19, 8.9, 17.01], [-2.89, 5.79, 17.54], [1.18, 2.55, 18.08], [-1.18, 5.09, 18.4], [2.89, 3.25, 18.94], [0.19, 1.27, 19.43], [0.2, 3.82, 19.66], [-2.18, 5.81, 20.17], [-1.18, 7.62, 20.74], [-3.86, 5.06, 21.01], [2.22, 3.29, 21.65], [-0.16, 6.32, 22.06], [-0.16, 8.88, 22.29], [-2.87, 5.85, 22.82], [1.07, 2.46, 23.41], [-1.26, 5.01, 23.7], [2.77, 3.37, 24.41], [-0.09, 1.32, 24.57], [0.03, 3.84, 6.63], [2.51, 6.23, 6.81], [1.22, 7.64, 7.58], [3.83, 5.04, 7.73], [-2.32, 3.48, 8.43], [0.1, 6.35, 8.69], [0.11, 8.89, 9.23], [2.77, 5.95, 9.56], [-1.21, 2.54, 10.18], [1.19, 5.06, 10.46], [-2.86, 3.31, 11.06], [-0.18, 1.26, 11.48], [-0.18, 3.8, 11.8], [2.17, 5.79, 12.27], [1.18, 7.64, 12.81], [3.88, 5.09, 13.13], [-2.17, 3.25, 13.67], [0.19, 6.36, 14.19], [0.19, 8.9, 14.38], [2.89, 5.79, 14.9], [-1.18, 2.55, 15.44], [1.18, 5.09, 15.77], [-2.89, 3.25, 16.3], [-0.19, 1.27, 16.83], [-0.19, 3.81, 17.01], [2.17, 5.79, 17.54], [1.18, 7.64, 18.08], [3.88, 5.09, 18.4], [-2.17, 3.25, 18.94], [0.19, 6.35, 19.44], [0.19, 8.9, 19.65], [2.87, 5.79, 20.2], [-1.18, 2.55, 20.7], [1.18, 5.06, 21.07], [-2.89, 3.24, 21.54], [-0.16, 1.23, 22.0], [-0.22, 3.77, 22.3], [2.19, 5.81, 22.96], [1.22, 7.62, 23.38], [3.96, 5.08, 23.58], [-2.29, 3.38, 24.19], [-0.01, 6.49, 24.75], [3.12, 3.53, 45.21], [0.25, 4.45, 44.87], [2.06, 6.16, 44.12], [-0.53, 6.8, 43.61], [1.9, 4.21, 43.83], [1.74, 2.27, 43.38], [-1.03, 2.73, 43.0], [1.22, 8.63, 42.78], [3.56, 4.19, 42.7], [0.82, 4.72, 42.23], [-2.04, 5.28, 42.04], [0.27, 0.86, 41.54], [-2.24, 3.36, 41.61], [2.57, 6.54, 41.16], [-0.23, 7.08, 40.9], [2.08, 2.61, 40.55], [-0.68, 3.27, 40.39], [-3.4, 3.97, 40.13], [3.86, 4.45, 39.79], [1.13, 5.05, 39.45], [-1.39, 7.61, 39.39], [-1.55, 5.68, 39.02], [0.62, 1.14, 38.75], [2.91, 6.85, 38.39], [0.22, 7.53, 38.26], [2.51, 3.08, 37.9], [-0.38, 3.61, 37.64], [-3.08, 4.23, 37.26], [-0.54, 1.68, 37.25], [4.36, 4.84, 36.87], [1.47, 5.38, 36.61], [-1.31, 6.0, 36.25], [1.07, 1.6, 36.11], [-1.71, 2.23, 35.75], [0.46, 7.85, 35.49], [2.83, 3.38, 35.11], [0.3, 5.92, 35.11], [0.14, 3.99, 34.72], [-2.75, 4.53, 34.46], [4.6, 5.15, 34.1], [1.91, 5.84, 33.97], [-0.87, 6.47, 33.61], [1.31, 1.92, 33.34], [-1.39, 2.53, 32.96], [-3.92, 5.07, 32.96], [0.98, 8.23, 32.58], [3.16, 3.68, 32.32], [0.38, 4.31, 31.96], [-2.31, 4.99, 31.82], [-0.02, 0.53, 31.46], [2.16, 6.17, 31.19], [-0.56, 6.8, 30.86], [1.99, 4.24, 30.84], [1.79, 2.34, 30.33], [-1.05, 2.82, 30.14], [1.21, 8.54, 29.77], [3.54, 4.16, 29.62], [0.77, 4.84, 29.39], [-2.0, 5.34, 29.01], [0.35, 0.81, 28.45], [-2.21, 3.4, 28.67], [2.73, 6.56, 28.24], [-0.3, 7.01, 27.54], [2.1, 2.51, 27.12], [-0.6, 3.28, 27.51], [-3.39, 3.89, 27.2], [3.82, 4.42, 26.74], [1.23, 5.0, 26.83], [-1.29, 7.61, 25.94], [-2.2, 5.77, 25.55], [0.23, 8.92, 24.84], [0.26, 3.89, 24.78]], "relaxed_positions_A": [[0.03, 8.92, 6.63], [-2.56, 6.23, 6.81], [1.22, 2.55, 7.58], [-1.23, 5.04, 7.73], [2.74, 3.48, 8.43], [0.1, 1.27, 8.69], [0.11, 3.8, 9.23], [-2.3, 5.95, 9.56], [-1.21, 7.63, 10.18], [-3.87, 5.06, 10.46], [2.21, 3.31, 11.06], [-0.18, 6.35, 11.48], [-0.18, 8.89, 11.8], [-2.89, 5.79, 12.27], [1.18, 2.55, 12.81], [-1.18, 5.09, 13.13], [2.89, 3.25, 13.67], [0.19, 1.27, 14.19], [0.19, 3.81, 14.38], [-2.17, 5.79, 14.9], [-1.18, 7.64, 15.44], [-3.88, 5.09, 15.77], [2.17, 3.25, 16.3], [-0.19, 6.36, 16.83], [-0.19, 8.9, 17.01], [-2.89, 5.79, 17.54], [1.18, 2.55, 18.08], [-1.18, 5.09, 18.4], [2.89, 3.25, 18.94], [0.19, 1.27, 19.43], [0.2, 3.82, 19.67], [-2.18, 5.81, 20.17], [-1.18, 7.62, 20.74], [-3.86, 5.07, 21.0], [2.22, 3.3, 21.67], [-0.17, 6.32, 22.06], [-0.16, 8.88, 22.29], [-2.88, 5.86, 22.83], [1.06, 2.46, 23.42], [-1.28, 5.0, 23.71], [2.76, 3.4, 24.45], [-0.12, 1.32, 24.57], [0.03, 3.84, 6.63], [2.51, 6.23, 6.81], [1.22, 7.64, 7.58], [3.83, 5.04, 7.73], [-2.32, 3.48, 8.43], [0.1, 6.35, 8.69], [0.11, 8.89, 9.23], [2.77, 5.95, 9.56], [-1.21, 2.54, 10.18], [1.19, 5.06, 10.46], [-2.86, 3.31, 11.06], [-0.18, 1.26, 11.48], [-0.18, 3.8, 11.8], [2.17, 5.79, 12.27], [1.18, 7.64, 12.81], [3.88, 5.09, 13.13], [-2.17, 3.25, 13.67], [0.19, 6.36, 14.19], [0.19, 8.9, 14.38], [2.89, 5.79, 14.9], [-1.18, 2.55, 15.44], [1.18, 5.09, 15.77], [-2.89, 3.25, 16.3], [-0.19, 1.27, 16.83], [-0.19, 3.81, 17.01], [2.17, 5.79, 17.54], [1.18, 7.64, 18.08], [3.88, 5.09, 18.4], [-2.17, 3.25, 18.94], [0.18, 6.36, 19.45], [0.19, 8.9, 19.66], [2.87, 5.79, 20.21], [-1.18, 2.55, 20.7], [1.18, 5.06, 21.07], [-2.88, 3.25, 21.55], [-0.16, 1.24, 22.0], [-0.23, 3.77, 22.31], [2.17, 5.81, 22.98], [1.21, 7.62, 23.38], [3.94, 5.08, 23.58], [-2.3, 3.37, 24.2], [-0.02, 6.49, 24.76], [3.16, 3.57, 45.15], [0.28, 4.49, 44.81], [2.09, 6.2, 44.07], [-0.5, 6.84, 43.55], [1.93, 4.25, 43.78], [1.78, 2.31, 43.32], [-1.0, 2.77, 42.94], [1.26, 8.67, 42.72], [3.6, 4.23, 42.64], [0.86, 4.76, 42.17], [-2.0, 5.32, 41.98], [0.3, 0.9, 41.48], [-2.21, 3.4, 41.56], [2.6, 6.58, 41.11], [-0.2, 7.12, 40.84], [2.12, 2.65, 40.49], [-0.65, 3.31, 40.33], [-3.37, 4.01, 40.08], [3.89, 4.49, 39.73], [1.17, 5.09, 39.39], [-1.36, 7.65, 39.33], [-1.51, 5.72, 38.96], [0.66, 1.18, 38.7], [2.94, 6.89, 38.34], [0.25, 7.57, 38.2], [2.54, 3.12, 37.84], [-0.35, 3.65, 37.58], [-3.04, 4.27, 37.2], [-0.51, 1.72, 37.2], [4.39, 4.88, 36.81], [1.5, 5.42, 36.55], [-1.28, 6.04, 36.19], [1.1, 1.64, 36.06], [-1.68, 2.27, 35.7], [0.5, 7.89, 35.43], [2.86, 3.42, 35.05], [0.33, 5.96, 35.05], [0.17, 4.03, 34.67], [-2.72, 4.57, 34.4], [4.63, 5.19, 34.04], [1.94, 5.88, 33.91], [-0.84, 6.51, 33.55], [1.34, 1.96, 33.29], [-1.36, 2.57, 32.91], [-3.89, 5.11, 32.9], [1.02, 8.27, 32.52], [3.19, 3.72, 32.26], [0.41, 4.35, 31.9], [-2.28, 5.03, 31.76], [0.01, 0.57, 31.4], [2.2, 6.2, 31.16], [-0.53, 6.84, 30.76], [2.02, 4.28, 30.78], [1.83, 2.38, 30.29], [-1.01, 2.87, 30.14], [1.26, 8.57, 29.75], [3.59, 4.19, 29.59], [0.82, 4.89, 29.33], [-1.98, 5.36, 28.99], [0.41, 0.84, 28.38], [-2.16, 3.42, 28.65], [2.79, 6.57, 28.25], [-0.28, 7.0, 27.54], [2.13, 2.55, 27.15], [-0.55, 3.32, 27.51], [-3.35, 3.88, 27.19], [3.87, 4.41, 26.79], [1.32, 5.05, 26.75], [-1.28, 7.62, 25.94], [-2.22, 5.8, 25.54], [0.22, 8.93, 24.84], [0.24, 3.89, 24.8]], "largest_force_eV_per_A": 0.044}, "notes_on_the_results": {"warnings": ["ZrO₂'s bare levels, and so the dipole, are those of its partly filled plane, and may be far from a real surface's. So may the line-up, where the crystals hardly bond.", "BaSnF₆'s bare levels, and so the dipole, are those of its partly filled plane, and may be far from a real surface's. So may the line-up, where the crystals hardly bond.", "The joined cell has rearranged, moving an atom of F in BaSnF₆ by 2.4 Å, and another search could end elsewhere.", "The crystals have begun to react or mix, and the values include that. These atoms have lost at least half of their shortest bonds to their own crystal, and are bonded to the other: 1 F of BaSnF₆ (from Sn to Zr)."]}, "run_times": ["structure search with the learned potential PET-MAD and D3 (156 atoms): 467 s on 16 vCPUs (AMD EPYC).", "r²SCAN+rVV10 potentials and edges of a bulk crystal in our DFT code, 2 runs (8 to 12 atoms): 6 to 8 s each on 16 vCPUs (AMD EPYC, Intel Xeon).", "HSE06 band edges of a bulk crystal in our DFT code, 2 runs (8 to 12 atoms): 8 s each on 16 vCPUs (AMD EPYC).", "r²SCAN+rVV10 relaxation of a slab in our DFT code, 3 runs (72 to 156 atoms): 40 to 375 s each on 16 vCPUs (Intel Xeon).", "r²SCAN+rVV10 single point of a slab in our DFT code, 3 runs (72 to 156 atoms): 63 to 309 s each on 16 vCPUs (Intel Xeon)."]}